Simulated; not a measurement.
{"formula": "Sr7Ir4O15", "space_group": "P2_1", "property": "orbital make-up of the electronic states", "method": {"name": "r²SCAN, with Löwdin's projections of the states", "program": "our DFT code", "known_error": "In our tests on 61 crystals, our DFT code and VASP agreed within 0.05 eV on a centre and 1 point on a share nine times in ten, but another choice of orbitals often changes a share by 10 to 60% of itself, and typically moves a centre by 0.1 eV, or by 0.3 for an early metal's d and 0.7 for a metal's p."}, "notes": ["Our DFT code projects the states on free atoms' orbitals, made orthogonal by Löwdin's method, and our own script averages over energy, so counts and shares are approximate.", "A shell's centre is the mean energy of the middle 80% of its filled states, over all its element's atoms, and its marks are the means around their 10% and 90% points. Its count includes its share of the bonds, so a formally empty shell has one too.", "What a shell has below the lowest energy that is counted, as in the 2s bands of N, O and F, is left out, so its count can be short.", "Energies are from the valence-band top, and states are counted down to −12 eV. A shell may have gaps between its marks, so its centre is a mean and needn't be a level. Weight in a distant band can pull a mark far out, and the centre too.", "The shares of the highest filled and the lowest empty state are means over any states that are degenerate with them. Those within 0.3 eV can differ, since a flatter band nearby can outweigh that state.", "The rest of the states lies in shells that aren't named, such as most elements' outer s, or in no orbital, as between the atoms. Most metals' empty p shells aren't projected on, so their neighbours' counts and shares take in part of that weight.", "The empty d shell of Sr is projected on for the shares, and not for the counts.", "The d shell of Sr is wide enough to take in part of the neighbours' states, so its weight in the filled states can be too high.", "These states are calculated without spin–orbit coupling, which would split Ir 5d."], "caution": "The crystal's structure or ground state is in some doubt; see the notes after the results.", "structure": {"cell": {"a": 6.927, "b": 9.835, "c": 10.62, "beta": 91.98}, "sites": [["Sr", "2a", 0.0011, 0, 0.2476], ["Sr", "2a", 0.147, 0.649, 0.05], ["Sr", "2a", 0.1469, 0.8576, 0.5569], ["Sr", "2a", 0.3329, 0.9951, 0.9373], ["Sr", "2a", 0.3403, 0.5148, 0.4443], ["Sr", "2a", 0.4908, 0.816, 0.2811], ["Sr", "2a", 0.4935, 0.695, 0.7826], ["Ir", "2a", 0.0867, 0.3374, 0.1697], ["Ir", "2a", 0.089, 0.1662, 0.674], ["Ir", "2a", 0.2664, 0.181, 0.477], ["Ir", "2a", 0.2749, 0.3311, 0.9777], ["O", "2a", 0.0118, 0.8927, 0.0116], ["O", "2a", 0.0145, 0.6059, 0.5043], ["O", "2a", 0.0447, 0.0039, 0.7771], ["O", "2a", 0.1513, 0.7441, 0.7849], ["O", "2a", 0.1567, 0.7482, 0.2802], ["O", "2a", 0.1758, 0.343, 0.5911], ["O", "2a", 0.1984, 0.3113, 0.3404], ["O", "2a", 0.1923, 0.1627, 0.0909], ["O", "2a", 0.2321, 0.2114, 0.8336], ["O", "2a", 0.3462, 0.0286, 0.3678], ["O", "2a", 0.3417, 0.4402, 0.1381], ["O", "2a", 0.3465, 0.072, 0.6335], ["O", "2a", 0.347, 0.4849, 0.8697], ["O", "2a", 0.4539, 0.7649, 0.029], ["O", "2a", 0.4657, 0.7546, 0.5337]], "relaxed_in": "r²SCAN", "starting_structure": "a guess, made by putting other elements into another crystal's structure, and relaxing or resizing it with learned potentials"}, "values": {"filled_shells": {"Ir 5d": {"electrons_per_atom": 6.7, "centre_eV": -3.85, "lower_mark_eV": -7.1, "upper_mark_eV": -0.3}, "O 2p": {"electrons_per_atom": 5.1, "centre_eV": -3.66, "lower_mark_eV": -6.5, "upper_mark_eV": -1.2}}, "shares_within_0.3_eV_of_the_valence_band_top_percent": {"Ir 5d": 53, "O 2p": 42, "Sr 4d": 3, "the rest": 2}, "shares_within_0.3_eV_of_the_conduction_band_bottom_percent": {"Ir 5d": 66, "O 2p": 28, "Sr 4d": 3, "the rest": 2}, "shares_of_the_highest_filled_state_percent": {"Ir 5d": 51, "O 2p": 45, "Sr 4d": 3, "the rest": 2}, "shares_of_the_lowest_empty_state_percent": {"Ir 5d": 70, "O 2p": 25, "Sr 4d": 2, "the rest": 3}}, "ground_state": {"method": "r²SCAN", "program": "our DFT code", "energy_above_hull_meV_per_atom": 0, "magnetic_order": "none"}, "notes_on_the_results": {"notes": ["The remaining notes are on the crystal's structure and ground state.", "The ground state's band edges weren't searched for again with spin–orbit coupling, so its gap with that may be too wide.", "In r²SCAN, a gap as narrow as this crystal's is often half the real one, or less."]}, "run_times": {"this_property": ["Our DFT code, r²SCAN single point with density of states, 2 runs (52 atoms, 45 k-points, 288-point k-mesh for the density of states): 10 min each on 16 vCPUs (AMD EPYC).", "Of these, the runs added for the analysis of the shells (methods run: r²SCAN) used 2.7 vCPU-hours.", "Of these, the runs added for the analysis of the band edges (methods run: r²SCAN) used 2.8 vCPU-hours.", "A calculation may also rest on runs that weren't added for it."]}}